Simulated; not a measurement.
{"series": "Wet etching by HF with H₃O⁺, with 3 further water molecules: Si–H, with OH or F on the centre", "what_changes": "the number of F groups on the centre", "about": "These values are gathered from the members' own records, and the series may have further members that aren't given here. A pair of members is compared in the methods that have both. The methods disagree on it if two put it in opposite orders, each by more than any stated margin, and it's otherwise too close to tell if one is within that margin. Signs are counted likewise. A percentage is null where the mean size is within the margin. Agreement between methods doesn't show that they're right.", "quantities": [{"quantity": "the free-energy barrier at 25 °C, in kJ/mol, as the largest rise from the separate reactants, their complex or an intermediate", "methods_and_checks": ["Each cluster is a free molecule, whose name gives the bond that breaks after a dash, or as atoms 1 and 2 of its SMILES, and one step's rate isn't a film's etch rate. The functionals' values are def2-TZVPD single points by PySCF 2.15.1, in SMD water unless another continuum is named, on B3LYP-D4's structures, which a learned potential proposed, and with B3LYP-D4's vibrations. Any CCSD(T) is Psi4 1.11's DLPNO, with MP2's correction to the basis limit and ωB97M-V's solvation. The separate reactants are the cluster alone, and the etchant with its waters, each at 1 mol/L but for water, which is pure. Every method's barrier is along the path whose top is the lowest found by ωB97M-V, though it may start from a minimum beside that path, and every method's highest free energy is on that same path, which needn't be the lowest by the other methods. These calculations missed their check against measurements. ωB97M-V's barriers are 13 kJ/mol (17%) off on average for molecules in water, and order 49 of 53 clearly different pairs rightly, but its differences are about as far off as the measured ones are large. Against films' etch rates it's 27 kJ/mol (30%) off for Si, Ge and their compounds, and 44 (54%) too low for metals' oxides. It orders only 24 of 35 clear pairs of films rightly, and wrongly makes nitride faster than silica in dilute HF, and Ge slower than Si in H₂O₂.", "The etchant's parts start together, and the cost of bringing them together from a dilute bath is left out."], "members": [{"member": "Si(OH)₃–H", "note": "Associative. Its zero leaves out the coming together of HF and H₃O⁺ from a dilute bath, whose free energy is +21 kJ/mol by ωB97M-V at 1 mol/L, from three waters round each.", "ωB97M-V": 72.9, "PBE0-D3(BJ)": 69.8, "r²SCAN-D4": 59.9, "LC-ωPBE-D3(BJ)": 77.5, "CCSD(T)": 77.3, "ωB97M-V in C-PCM": 75.4}, {"member": "SiF₃–H", "note": "Associative. Its zero leaves out the coming together of HF and H₃O⁺ from a dilute bath, whose free energy is +21 kJ/mol by ωB97M-V at 1 mol/L, from three waters round each.", "ωB97M-V": 71.9, "PBE0-D3(BJ)": 79.5, "r²SCAN-D4": 63.3, "LC-ωPBE-D3(BJ)": 76.5, "CCSD(T)": 81.9, "ωB97M-V in C-PCM": 94.0}], "agreement": {"margin": 4.0, "all methods": {"on_each_member's_sign": {"agree": 2, "disagree": 0}, "on_each_pair's_order": {"agree": 0, "disagree": 0, "too_close_to_tell": 1}}, "PBE0-D3(BJ) against ωB97M-V": {"on_each_member's_sign": {"agree": 2, "disagree": 0}, "on_each_pair's_order": {"agree": 0, "disagree": 0, "too_close_to_tell": 1}, "mean_difference": 2.25, "mean_absolute_difference_as_percent_of_the_mean_size": 7.4, "mean_absolute_difference_in_changes_between_members_as_percent_of_their_mean_size": null}, "r²SCAN-D4 against ωB97M-V": {"on_each_member's_sign": {"agree": 2, "disagree": 0}, "on_each_pair's_order": {"agree": 0, "disagree": 0, "too_close_to_tell": 1}, "mean_difference": -10.8, "mean_absolute_difference_as_percent_of_the_mean_size": 14.9, "mean_absolute_difference_in_changes_between_members_as_percent_of_their_mean_size": null}, "LC-ωPBE-D3(BJ) against ωB97M-V": {"on_each_member's_sign": {"agree": 2, "disagree": 0}, "on_each_pair's_order": {"agree": 0, "disagree": 0, "too_close_to_tell": 1}, "mean_difference": 4.6, "mean_absolute_difference_as_percent_of_the_mean_size": 6.4, "mean_absolute_difference_in_changes_between_members_as_percent_of_their_mean_size": null}, "CCSD(T) against ωB97M-V": {"on_each_member's_sign": {"agree": 2, "disagree": 0}, "on_each_pair's_order": {"agree": 0, "disagree": 0, "too_close_to_tell": 1}, "mean_difference": 7.2, "mean_absolute_difference_as_percent_of_the_mean_size": 9.9, "mean_absolute_difference_in_changes_between_members_as_percent_of_their_mean_size": null}, "ωB97M-V in C-PCM against ωB97M-V": {"on_each_member's_sign": {"agree": 2, "disagree": 0}, "on_each_pair's_order": {"agree": 0, "disagree": 0, "too_close_to_tell": 1}, "mean_difference": 12.3, "mean_absolute_difference_as_percent_of_the_mean_size": 17.0, "mean_absolute_difference_in_changes_between_members_as_percent_of_their_mean_size": null}}}, {"quantity": "the path's highest free energy above the separate reactants at 25 °C, in kJ/mol", "methods_and_checks": ["Each cluster is a free molecule, whose name gives the bond that breaks after a dash, or as atoms 1 and 2 of its SMILES, and one step's rate isn't a film's etch rate. The functionals' values are def2-TZVPD single points by PySCF 2.15.1, in SMD water unless another continuum is named, on B3LYP-D4's structures, which a learned potential proposed, and with B3LYP-D4's vibrations. Any CCSD(T) is Psi4 1.11's DLPNO, with MP2's correction to the basis limit and ωB97M-V's solvation. The separate reactants are the cluster alone, and the etchant with its waters, each at 1 mol/L but for water, which is pure. Every method's barrier is along the path whose top is the lowest found by ωB97M-V, though it may start from a minimum beside that path, and every method's highest free energy is on that same path, which needn't be the lowest by the other methods. These calculations missed their check against measurements. ωB97M-V's barriers are 13 kJ/mol (17%) off on average for molecules in water, and order 49 of 53 clearly different pairs rightly, but its differences are about as far off as the measured ones are large. Against films' etch rates it's 27 kJ/mol (30%) off for Si, Ge and their compounds, and 44 (54%) too low for metals' oxides. It orders only 24 of 35 clear pairs of films rightly, and wrongly makes nitride faster than silica in dilute HF, and Ge slower than Si in H₂O₂.", "The etchant's parts start together, and the cost of bringing them together from a dilute bath is left out."], "members": [{"member": "Si(OH)₃–H", "ωB97M-V": 72.9, "PBE0-D3(BJ)": 69.8, "r²SCAN-D4": 59.9, "LC-ωPBE-D3(BJ)": 77.5, "CCSD(T)": 77.3, "ωB97M-V in C-PCM": 75.4}, {"member": "SiF₃–H", "ωB97M-V": 71.9, "PBE0-D3(BJ)": 79.5, "r²SCAN-D4": 63.3, "LC-ωPBE-D3(BJ)": 76.5, "CCSD(T)": 81.9, "ωB97M-V in C-PCM": 94.0}], "agreement": {"margin": 4.0, "all methods": {"on_each_member's_sign": {"agree": 2, "disagree": 0}, "on_each_pair's_order": {"agree": 0, "disagree": 0, "too_close_to_tell": 1}}, "PBE0-D3(BJ) against ωB97M-V": {"on_each_member's_sign": {"agree": 2, "disagree": 0}, "on_each_pair's_order": {"agree": 0, "disagree": 0, "too_close_to_tell": 1}, "mean_difference": 2.25, "mean_absolute_difference_as_percent_of_the_mean_size": 7.4, "mean_absolute_difference_in_changes_between_members_as_percent_of_their_mean_size": null}, "r²SCAN-D4 against ωB97M-V": {"on_each_member's_sign": {"agree": 2, "disagree": 0}, "on_each_pair's_order": {"agree": 0, "disagree": 0, "too_close_to_tell": 1}, "mean_difference": -10.8, "mean_absolute_difference_as_percent_of_the_mean_size": 14.9, "mean_absolute_difference_in_changes_between_members_as_percent_of_their_mean_size": null}, "LC-ωPBE-D3(BJ) against ωB97M-V": {"on_each_member's_sign": {"agree": 2, "disagree": 0}, "on_each_pair's_order": {"agree": 0, "disagree": 0, "too_close_to_tell": 1}, "mean_difference": 4.6, "mean_absolute_difference_as_percent_of_the_mean_size": 6.4, "mean_absolute_difference_in_changes_between_members_as_percent_of_their_mean_size": null}, "CCSD(T) against ωB97M-V": {"on_each_member's_sign": {"agree": 2, "disagree": 0}, "on_each_pair's_order": {"agree": 0, "disagree": 0, "too_close_to_tell": 1}, "mean_difference": 7.2, "mean_absolute_difference_as_percent_of_the_mean_size": 9.9, "mean_absolute_difference_in_changes_between_members_as_percent_of_their_mean_size": null}, "ωB97M-V in C-PCM against ωB97M-V": {"on_each_member's_sign": {"agree": 2, "disagree": 0}, "on_each_pair's_order": {"agree": 0, "disagree": 0, "too_close_to_tell": 1}, "mean_difference": 12.3, "mean_absolute_difference_as_percent_of_the_mean_size": 17.0, "mean_absolute_difference_in_changes_between_members_as_percent_of_their_mean_size": null}}}]}